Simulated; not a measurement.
{"series": "The slip by [1 0 0] on (0 1 1) in C11b MoSi2, by normal strain", "what_changes": "the normal strain", "about": "These values are gathered from the members' own records, and the series may have further members that aren't given here. A pair of members is compared in the methods that have both. The methods disagree on it if two put it in opposite orders, each by more than any stated margin, and it's otherwise too close to tell if one is within that margin. Signs are counted likewise. A percentage is null where the mean size is within the margin. Agreement between methods doesn't show that they're right.", "quantities": [{"quantity": "the highest energy on the straight path, in mJ/m²", "methods_and_checks": [{"for": ["−3% of normal strain", "+3% of normal strain"], "about": "r²SCAN relaxed a member in the DFT code, with plane waves and PAW, and any other functional is a single point on that structure, scaled to its own volume but for HSE06 and TASK. The strain lies along the normal, with the plane's lattice held. Every functional's energy is at r²SCAN's constant normal stress, and counts the work done against that, which is most of the strain's effect, so their agreement on it says little. The energy of slip hasn't been checked against measurements. The effect of strain or of carriers hasn't been checked against measurements."}, {"for": ["none"], "about": "r²SCAN relaxed a member in the DFT code, with plane waves and PAW, and any other functional is a single point on that structure, scaled to its own volume but for HSE06 and TASK. The energy of slip hasn't been checked against measurements."}], "members": [{"member": "−3% of normal strain", "r2SCAN": 2472.0, "PBEsol": 2561.0, "RPBE": 2310.0, "LDA": 2547.0}, {"member": "none", "r2SCAN": 2024.0, "PBEsol": 2101.0, "RPBE": 1854.0, "LDA": 2091.0}, {"member": "+3% of normal strain", "r2SCAN": 1532.0, "PBEsol": 1605.0, "RPBE": 1346.0, "LDA": 1604.0}], "agreement": {"margin": 5.0, "all methods": {"on_each_member's_sign": {"agree": 3, "disagree": 0}, "on_each_pair's_order": {"agree": 3, "disagree": 0}}, "PBEsol against r2SCAN": {"on_each_member's_sign": {"agree": 3, "disagree": 0}, "on_each_pair's_order": {"agree": 3, "disagree": 0}, "mean_difference": 79.7, "mean_absolute_difference_as_percent_of_the_mean_size": 4.0, "mean_absolute_difference_in_changes_between_members_as_percent_of_their_mean_size": 1.7}, "RPBE against r2SCAN": {"on_each_member's_sign": {"agree": 3, "disagree": 0}, "on_each_pair's_order": {"agree": 3, "disagree": 0}, "mean_difference": -173.0, "mean_absolute_difference_as_percent_of_the_mean_size": 8.6, "mean_absolute_difference_in_changes_between_members_as_percent_of_their_mean_size": 2.6}, "LDA against r2SCAN": {"on_each_member's_sign": {"agree": 3, "disagree": 0}, "on_each_pair's_order": {"agree": 3, "disagree": 0}, "mean_difference": 71.3, "mean_absolute_difference_as_percent_of_the_mean_size": 3.6, "mean_absolute_difference_in_changes_between_members_as_percent_of_their_mean_size": 0.9}}}]}